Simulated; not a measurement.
{"series": "Paramagnetic pairs with Be on a site of Si in 4H-SiC, at the charge -1", "what_changes": "its partner (a small v is a vacancy)", "about": "These values are gathered from the members' own records, and the series may have further members that aren't given here. A pair of members is compared in the methods that have both. The methods disagree on it if two put it in opposite orders, each by more than any stated margin, and it's otherwise too close to tell if one is within that margin. Signs are counted likewise. A percentage is null where the mean size is within the margin. Agreement between methods doesn't show that they're right.", "quantities": [{"quantity": "the principal hyperfine coupling of ¹³C, for the shell and along the axis where it's largest in HSE06, in MHz", "methods_and_checks": ["These are calculated by DFT in VASP, in HSE06, a dielectric-dependent PBE0, r²SCAN and PBEsol, all at HSE06's static structure, with no spin–orbit coupling. Even in the hybrids, a small isotropic part can be off by tens of per cent or more for that reason, as each record's tests on radicals show. Each cell has one k-point. For the same spin density a coupling goes as 1/S. Against measured couplings, HSE06's median error in size was 7% for nuclei other than transition-metal guests' own, which passed our check, and 39% for those, which missed it: d³ and d⁵ ions were too small, and the d⁷ and d⁸ ions of Co, Ni and Cu too large."], "members": [{"member": "Al_Si, S = 1", "note": "on the hexagonal site of Si and the hexagonal site of Si; another state is close. In PBEsol this coupling differs between the one k-point and a mesh by 11% of the larger.", "HSE06": 78.5, "DD-PBE0": 69.5, "r²SCAN": 90.2, "PBEsol": 49.0}, {"member": "Be_Si, S = 1/2", "note": "on the hexagonal site of Si and the hexagonal site of Si. In PBEsol this coupling differs between the one k-point and a mesh by 10% of the larger.", "HSE06": 153.0, "DD-PBE0": 136.0, "r²SCAN": 178.0, "PBEsol": 91.7}, {"member": "Ge_Si, S = 1/2", "note": "on the hexagonal site of Si and the hexagonal site of Si", "HSE06": 175.0, "DD-PBE0": 159.0, "r²SCAN": 207.0, "PBEsol": 125.0}, {"member": "Mg_Si, S = 1/2", "note": "on the hexagonal site of Si and the hexagonal site of Si; has opposed spins", "HSE06": 145.0, "DD-PBE0": 129.0, "r²SCAN": 169.0, "PBEsol": 95.8}, {"member": "O_i, S = 1/2", "note": "on the quasi-cubic site of Si", "HSE06": 212.0, "DD-PBE0": 200.0, "r²SCAN": 268.0, "PBEsol": 172.0}, {"member": "Ti_Si, S = 1/2", "note": "on the hexagonal site of Si and the quasi-cubic site of Si", "HSE06": 175.0, "DD-PBE0": 160.0, "r²SCAN": 210.0, "PBEsol": 125.0}], "agreement": {"margin": 1.0, "all methods": {"on_each_member's_sign": {"agree": 6, "disagree": 0}, "on_each_pair's_order": {"agree": 13, "disagree": 1, "too_close_to_tell": 1}}, "DD-PBE0 against HSE06": {"on_each_member's_sign": {"agree": 6, "disagree": 0}, "on_each_pair's_order": {"agree": 14, "disagree": 0, "too_close_to_tell": 1}, "mean_difference": -14.2, "mean_absolute_difference_as_percent_of_the_mean_size": 9.1, "mean_absolute_difference_in_changes_between_members_as_percent_of_their_mean_size": 6.8}, "r²SCAN against HSE06": {"on_each_member's_sign": {"agree": 6, "disagree": 0}, "on_each_pair's_order": {"agree": 14, "disagree": 0, "too_close_to_tell": 1}, "mean_difference": 30.6, "mean_absolute_difference_as_percent_of_the_mean_size": 19.6, "mean_absolute_difference_in_changes_between_members_as_percent_of_their_mean_size": 33.5}, "PBEsol against HSE06": {"on_each_member's_sign": {"agree": 6, "disagree": 0}, "on_each_pair's_order": {"agree": 13, "disagree": 1, "too_close_to_tell": 1}, "mean_difference": -46.7, "mean_absolute_difference_as_percent_of_the_mean_size": 29.8, "mean_absolute_difference_in_changes_between_members_as_percent_of_their_mean_size": 24.3}}}, {"quantity": "the principal hyperfine coupling of ²⁹Si, for the shell and along the axis where it's largest in HSE06, in MHz", "methods_and_checks": ["These are calculated by DFT in VASP, in HSE06, a dielectric-dependent PBE0, r²SCAN and PBEsol, all at HSE06's static structure, with no spin–orbit coupling. Even in the hybrids, a small isotropic part can be off by tens of per cent or more for that reason, as each record's tests on radicals show. Each cell has one k-point. For the same spin density a coupling goes as 1/S. Against measured couplings, HSE06's median error in size was 7% for nuclei other than transition-metal guests' own, which passed our check, and 39% for those, which missed it: d³ and d⁵ ions were too small, and the d⁷ and d⁸ ions of Co, Ni and Cu too large."], "members": [{"member": "Al_Si, S = 1", "note": "on the hexagonal site of Si and the hexagonal site of Si; another state is close", "HSE06": 14.4, "DD-PBE0": 12.6, "r²SCAN": 13.4, "PBEsol": 8.07}, {"member": "Be_Si, S = 1/2", "note": "on the hexagonal site of Si and the hexagonal site of Si", "HSE06": 27.7, "DD-PBE0": 24.0, "r²SCAN": 25.2, "PBEsol": 14.9}, {"member": "Ge_Si, S = 1/2", "note": "on the hexagonal site of Si and the hexagonal site of Si. In PBEsol this coupling differs between the one k-point and a mesh by 15% of the larger.", "HSE06": 30.7, "DD-PBE0": 27.1, "r²SCAN": 28.7, "PBEsol": 19.1}, {"member": "Mg_Si, S = 1/2", "note": "on the hexagonal site of Si and the hexagonal site of Si; has opposed spins. In PBEsol this coupling differs between the one k-point and a mesh by 15% of the larger.", "HSE06": 35.4, "DD-PBE0": 29.6, "r²SCAN": 31.6, "PBEsol": 18.2}, {"member": "O_i, S = 1/2", "note": "on the quasi-cubic site of Si", "HSE06": -52.2, "DD-PBE0": -53.8, "r²SCAN": -55.8, "PBEsol": -57.1}, {"member": "Ti_Si, S = 1/2", "note": "on the hexagonal site of Si and the quasi-cubic site of Si. In PBEsol this coupling differs between the one k-point and a mesh by 12% of the larger.", "HSE06": 29.2, "DD-PBE0": 25.8, "r²SCAN": 27.3, "PBEsol": 18.3}], "agreement": {"margin": 1.0, "all methods": {"on_each_member's_sign": {"agree": 6, "disagree": 0}, "on_each_pair's_order": {"agree": 12, "disagree": 0, "too_close_to_tell": 3}}, "DD-PBE0 against HSE06": {"on_each_member's_sign": {"agree": 6, "disagree": 0}, "on_each_pair's_order": {"agree": 15, "disagree": 0}, "mean_difference": -3.32, "mean_absolute_difference_as_percent_of_the_mean_size": 10.5, "mean_absolute_difference_in_changes_between_members_as_percent_of_their_mean_size": 5.5}, "r²SCAN against HSE06": {"on_each_member's_sign": {"agree": 6, "disagree": 0}, "on_each_pair's_order": {"agree": 15, "disagree": 0}, "mean_difference": -2.47, "mean_absolute_difference_as_percent_of_the_mean_size": 7.8, "mean_absolute_difference_in_changes_between_members_as_percent_of_their_mean_size": 4.0}, "PBEsol against HSE06": {"on_each_member's_sign": {"agree": 6, "disagree": 0}, "on_each_pair's_order": {"agree": 12, "disagree": 0, "too_close_to_tell": 3}, "mean_difference": -10.6, "mean_absolute_difference_as_percent_of_the_mean_size": 33.6, "mean_absolute_difference_in_changes_between_members_as_percent_of_their_mean_size": 16.7}}}]}